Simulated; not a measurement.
{"material": "I-42d AgAlS₂(110) on R-3m BaGeF₆(11-20)", "family": "junctions of semiconductors and insulators", "design": {"substrate": "BaGeF6", "film": "AgAlS2", "fit": 1}, "method": "One abrupt interface between two stoichiometric slabs in vacuum, at 0 K, with the film strained to the substrate. Indices are on the axes of each space group's standard setting. Each crystal was relaxed beforehand in r²SCAN+rVV10 in VASP. The learned potential PET-MAD ranked its faces and endings, and with D3 chose the arrangement, and but for magnetic metals and some other magnets set the film's thinning and inner displacements and each slab's far face, which DFT holds as they are. r²SCAN+rVV10 in our DFT code (PAW, 480 eV, dipole correction) relaxed up to 6 Å on each side of the interface, and the same atoms of each slab alone, for up to three pairs of endings. The values are those of the pair with the highest work of separation less the cost of its two cuts, which is the potential's less what the bare slabs gain in DFT. Band edges are those of the unstrained bulk crystals in HSE06, plus any spin–orbit shift from r²SCAN in VASP, lined up by the atoms' potentials in each slab's middle, and followed to the interface along any field there.", "check_against_measurements": {"summary": "The valence offsets were compared with published measurements on 103 pairs, whatever face was measured, and the conduction offsets on 40, many of them derived from measured gaps. They were 0.91 and 0.93 eV off (root mean square). Half of the valence offsets were within 0.38 eV, but 19 missed by over 1 eV, and the worst by 3.9 eV. Sorted afterwards, those with a face that is said to be made neutral by a partly filled plane, or with a warning of a field, did no better than predicting no change, and those with a gap of over 6 eV were about 1.2 eV off. The work and the dipole are unchecked. About a fifth of the library was added after this comparison: most of its magnets, ordered alloys and semimetals, every crystal of over 24 atoms, and those with Pr, Nd or a noble gas.", "properties": {"valence offset": {"bar": "missed, with a mean error in a change of 0.92 eV, against a bar of 0.35 and 1.76 for predicting no change", "least_change_taken_as_resolved": "0.95 eV"}, "conduction offset": {"bar": "missed, with a mean error in a change of 0.70 eV, against a bar of 0.35 and 1.42 for predicting no change", "least_change_taken_as_resolved": "0.95 eV"}}}, "known_limit": "Our DFT code often warns that a k-mesh, which is shifted off Γ, lacks the crystal's symmetry. For 107 bulk crystals with that warning, the HSE06 gaps were within 0.1 eV of VASP's. Its effect on the slabs is untested.", "warnings": ["Nothing tests how far the two crystals would react in time, or whether this interface could be grown. Other faces, endings or oxygen contents can give very different values."], "substrate": {"formula": "BaGeF6", "space_group": "R-3m", "lattice_lengths_A": [7.271, 7.271, 7.058], "face": "(11-20)", "cells_in_the_ending": 1, "outer_planes_before_relaxing": "F₂, BaGeF₂ at 1.3 Å, F₂ at 2.5 Å", "on_the_relaxed_bare_face": "each element's outermost atom lies at a depth of 0.0 Å for F, 1.2 Å for Ge and 1.4 Å for Ba", "hse06_gap_eV": 8.56, "r2scan_rvv10_gap_without_spin_orbit_coupling_eV": 7.0, "spin_orbit_coupling_included": true, "bare_ionisation_energy_eV": 10.7, "bare_electron_affinity_eV": 2.14}, "film": {"formula": "AgAlS2", "space_group": "I-42d", "lattice_lengths_A": [5.707, 5.707, 10.278], "face": "(110)", "cells_in_the_ending": 1, "outer_planes_before_relaxing": "AgAlS, S at 0.4 Å, AgAlS at 2.1 Å, S at 2.4 Å", "on_the_relaxed_bare_face": "each element's outermost atom lies at a depth of 0.0 Å for S, 1.1 Å for Ag and 1.1 Å for Al", "note": "The lattice lengths are the unstrained crystal's, and the bare levels the strained film's.", "hse06_gap_eV": 3.19, "r2scan_rvv10_gap_without_spin_orbit_coupling_eV": 2.51, "spin_orbit_coupling_included": true, "bare_ionisation_energy_eV": 6.87, "bare_electron_affinity_eV": 3.68}, "fit": "3 cells of AgAlS₂(110) on 4 of BaGeF₆(11-20), with [1-11] along [1-102], in 118.5 Å² and 268 atoms; the film is strained by −1.0% and −3.8% in the plane and +2.7% along its normal", "values": {"valence_offset_eV": 5.02, "conduction_offset_eV": -0.34, "work_of_separation_J_per_m2": 0.28, "shortest_distance_across_A": 1.85, "interface_dipole_eV": 1.2, "alignment": "straddling (type I), with the lower conduction edge in AgAlS₂ and the higher valence edge in AgAlS₂"}, "standard_errors": {}, "definitions": {"valence_offset_eV": "The film's valence edge less the substrate's.", "conduction_offset_eV": "The film's conduction edge less the substrate's.", "work_of_separation_J_per_m2": "The energy to part the interface into two relaxed slabs, with the film still strained.", "shortest_distance_across_A": "The shortest distance between an atom of the substrate and one of the film.", "interface_dipole_eV": "How far joining raises the film's levels against the substrate's, from where a common vacuum level puts them."}, "search": ["the learned potential PET-MAD, with D3's dispersion, relaxed 32 placings, and has a work of separation of 0.39 J/m² for this one", "BaGeF₆ ends, before relaxing and in one cell of its face, in F₂, BaGeF₂ at 1.3 Å, F₂ at 2.5 Å", "AgAlS₂ ends, before relaxing and in one cell of its face, in AgAlS, S at 0.4 Å, AgAlS at 2.1 Å, S at 2.4 Å"], "other_endings": [], "bonding": "shortest distance across 1.85 Å (Al–F, the film's atom first); contacts within 1.17 times their covalent radii and 0.7 Å of both atoms' shortest: Al–F 2.5 per nm² at 1.85–1.90 Å, S–Ba 1.7 per nm² at 3.32–3.53 Å, Ag–Ba 0.8 per nm² at 4.13 Å", "structure": {"cell_A": [[-1.361, 6.157, 0.0], [-17.887, -6.157, 0.0], [0.0, 0.0, 50.4]], "symbols": "F F Ba Ge F F F F F F Ba Ge F F F F F F Ba Ge F F F F F F Ba Ge F F F F F F Ba Ge F F F F F F Ba Ge F F F F F F Ba Ge F F F F F F Ba Ge F F F F F F Ba Ge F F F F F F Ba Ge F F F F F F Ba Ge F F F F F F Ba Ge F F F F F F Ba Ge F F F F F F Ba Ge F F F F F F Ba Ge F F F F F F Ba Ge F F F F F F Ba Ge F F F F F F Ba Ge F F F F F F Ba Ge F F F F F F Ba Ge F F F F S Ag Al S S Ag Al S S Ag Al S S Ag Al S S Ag Al S S Ag Al S S Ag Al S S Ag Al S S Ag Al S S Ag Al S S Ag Al S S Ag Al S S Ag Al S S Ag Al S S Ag Al S S Ag Al S S Ag Al S S Ag Al S S Ag Al S S Ag Al S S Ag Al S S Ag Al S S Ag Al S S Ag Al S S Ag Al S S Ag Al S S Ag Al S", "substrate_atoms": 160, "positions_from_the_learned_potential_A": [[-10.23, -2.38, 6.99], [-12.47, -3.79, 6.99], [-9.62, -0.0, 8.34], [-11.35, -3.08, 8.18], [-11.88, 1.45, 8.2], [-12.17, -1.46, 8.21], [-12.46, -3.7, 9.49], [-10.24, -2.46, 9.48], [-10.88, 0.59, 10.69], [-13.18, -0.59, 10.69], [-10.31, 3.08, 11.88], [-12.03, -0.0, 11.95], [-11.3, -1.64, 11.94], [-12.76, 1.64, 11.94], [-13.19, -0.59, 13.19], [-10.87, 0.59, 13.19], [-10.19, -2.49, 14.32], [-12.51, -3.67, 14.32], [-9.62, 0.0, 15.57], [-11.35, -3.08, 15.57], [-11.98, 1.43, 15.57], [-12.09, -1.43, 15.57], [-12.51, -3.67, 16.83], [-10.19, -2.49, 16.83], [-10.87, 0.59, 17.96], [-13.19, -0.59, 17.96], [-8.98, -3.08, 19.16], [-12.02, -0.02, 19.19], [-11.3, -1.66, 19.16], [-12.74, 1.63, 19.23], [-13.16, -0.62, 20.46], [-10.83, 0.55, 20.43], [-10.32, -2.37, 21.51], [-12.55, -3.6, 21.44], [-14.42, 0.11, 22.78], [-11.46, -3.03, 22.75], [-12.05, 1.49, 22.65], [-12.19, -1.36, 22.87], [-12.67, -3.64, 23.9], [-10.28, -2.48, 23.96], [-6.78, 3.78, 6.99], [-9.02, 2.37, 6.99], [-4.81, -0.0, 8.34], [-7.9, 3.07, 8.18], [-7.07, 1.45, 8.2], [-7.36, -1.46, 8.21], [-9.01, 2.46, 9.49], [-6.79, 3.69, 9.48], [-6.07, 0.59, 10.69], [-8.37, -0.59, 10.69], [-5.49, 3.08, 11.88], [-7.22, -0.0, 11.95], [-6.49, -1.64, 11.94], [-7.95, 1.64, 11.94], [-8.38, -0.59, 13.19], [-6.06, 0.59, 13.19], [-6.74, 3.67, 14.32], [-9.06, 2.49, 14.32], [-4.81, 0.0, 15.57], [-7.9, 3.08, 15.57], [-7.16, 1.43, 15.57], [-7.27, -1.43, 15.57], [-9.06, 2.49, 16.83], [-6.74, 3.67, 16.83], [-6.06, 0.59, 17.96], [-8.38, -0.59, 17.96], [-5.51, 3.06, 19.15], [-7.21, -0.02, 19.21], [-6.46, -1.65, 19.22], [-7.95, 1.63, 19.3], [-8.31, -0.63, 20.51], [-6.04, 0.57, 20.49], [-7.03, 3.68, 21.81], [-9.34, 2.5, 22.09], [-9.8, -0.05, 22.86], [-8.05, 3.08, 23.17], [-7.36, 1.44, 23.1], [-7.52, -1.49, 23.29], [-9.16, 2.32, 24.7], [-6.89, 3.75, 24.32], [-1.97, 3.78, 6.99], [-4.21, 2.37, 6.99], [-19.25, -0.0, 8.34], [-3.09, 3.07, 8.18], [-2.26, 1.45, 8.2], [-3.91, 4.7, 8.21], [-4.19, 2.46, 9.49], [-1.97, 3.69, 9.48], [-1.26, 0.59, 10.69], [-3.56, -0.59, 10.69], [-0.68, 3.08, 11.88], [-2.41, -0.0, 11.95], [-3.04, 4.51, 11.94], [-3.13, 1.64, 11.94], [-3.57, -0.59, 13.19], [-1.25, 0.59, 13.19], [-1.93, 3.67, 14.32], [-4.25, 2.49, 14.32], [-0.0, 0.0, 15.57], [-3.09, 3.08, 15.57], [-2.35, 1.43, 15.57], [-3.82, 4.73, 15.57], [-4.25, 2.49, 16.83], [-1.93, 3.67, 16.83], [-1.25, 0.59, 17.96], [-3.57, -0.59, 17.96], [-18.56, -3.09, 19.1], [-2.4, -0.02, 19.21], [-3.03, 4.49, 19.2], [-3.16, 1.61, 19.3], [-3.52, -0.65, 20.51], [-1.23, 0.56, 20.46], [-2.07, 3.51, 21.6], [-4.37, 2.35, 22.13], [-4.89, -0.11, 22.95], [-2.95, 2.96, 23.05], [-2.28, 1.3, 22.96], [-3.85, 4.53, 23.15], [-3.7, 2.25, 24.65], [-1.74, 3.71, 24.1], [-15.04, -2.38, 6.99], [-17.28, -3.79, 6.99], [-14.43, -0.0, 8.34], [-16.16, -3.08, 8.18], [-15.33, -4.71, 8.2], [-16.99, -1.46, 8.21], [-17.27, -3.7, 9.49], [-15.05, -2.46, 9.48], [-15.69, 0.59, 10.69], [-17.99, -0.59, 10.69], [-13.76, -3.08, 11.88], [-16.84, -0.0, 11.95], [-16.11, -1.64, 11.94], [-16.21, -4.52, 11.94], [-18.0, -0.59, 13.19], [-15.68, 0.59, 13.19], [-15.0, -2.49, 14.32], [-17.32, -3.67, 14.32], [-14.44, 0.0, 15.57], [-16.16, -3.08, 15.57], [-15.43, -4.73, 15.57], [-16.9, -1.43, 15.57], [-17.32, -3.67, 16.83], [-15.0, -2.49, 16.83], [-15.68, 0.59, 17.96], [-18.0, -0.59, 17.96], [-13.75, -3.09, 19.11], [-16.82, -0.02, 19.19], [-16.08, -1.66, 19.17], [-16.2, -4.55, 19.24], [-17.96, -0.63, 20.47], [-15.64, 0.54, 20.43], [-14.7, -2.5, 22.21], [-16.98, -3.09, 21.26], [-1.34, 5.95, 22.74], [-16.19, -3.21, 22.83], [-15.6, -4.89, 22.53], [-16.68, -1.56, 23.36], [-17.67, -3.9, 23.45], [-15.32, -3.57, 24.55], [-8.78, -1.59, 43.41], [-13.21, -0.63, 42.38], [-10.58, 2.77, 42.34], [-12.53, 1.8, 42.69], [-9.28, 1.67, 40.9], [-9.46, -0.92, 41.06], [-7.13, 2.36, 40.79], [-11.88, -1.59, 40.51], [-12.68, 1.5, 38.88], [-10.31, 2.35, 38.66], [-12.83, -0.72, 38.68], [-8.57, -1.3, 38.56], [-11.75, -1.35, 36.82], [-7.07, 2.31, 36.61], [-9.61, -0.73, 36.63], [-9.45, 1.49, 36.45], [-8.76, -1.59, 34.74], [-12.81, -0.76, 34.57], [-10.29, 2.35, 34.55], [-12.43, 1.73, 34.36], [-9.22, 1.73, 32.67], [-9.6, -0.76, 32.47], [-7.08, 2.35, 32.49], [-11.97, -1.59, 32.3], [-12.7, 1.53, 30.55], [-10.32, 2.33, 30.4], [-12.82, -0.7, 30.41], [-8.57, -1.31, 30.21], [-11.65, -1.61, 28.7], [-11.94, -3.91, 27.52], [-9.64, -0.68, 28.29], [-9.43, 1.55, 28.13], [-8.93, -1.52, 26.35], [-13.03, -0.77, 26.84], [-10.26, 2.39, 26.17], [-12.01, 1.17, 25.71], [-3.72, 4.56, 43.41], [-6.8, -0.63, 42.38], [-4.16, 2.77, 42.34], [-6.12, 1.8, 42.69], [-2.86, 1.67, 40.9], [-3.05, -0.92, 41.06], [-0.72, 2.36, 40.79], [-5.46, -1.59, 40.51], [-6.26, 1.5, 38.88], [-3.9, 2.35, 38.66], [-6.41, -0.72, 38.68], [-3.52, 4.85, 38.56], [-5.33, -1.35, 36.82], [-0.65, 2.31, 36.61], [-3.19, -0.73, 36.63], [-3.03, 1.49, 36.45], [-3.71, 4.57, 34.74], [-6.39, -0.76, 34.57], [-3.87, 2.35, 34.55], [-6.01, 1.73, 34.36], [-2.8, 1.73, 32.67], [-3.18, -0.76, 32.47], [-0.66, 2.35, 32.49], [-5.56, -1.59, 32.3], [-6.21, 1.49, 30.61], [-3.85, 2.43, 30.44], [-6.43, -0.72, 30.43], [-3.48, 4.93, 30.2], [-5.24, -1.59, 28.76], [-6.94, 2.08, 28.17], [-3.28, -0.62, 28.33], [-3.14, 1.61, 28.12], [-4.06, 4.68, 26.35], [-6.63, -0.83, 26.91], [-4.3, 2.44, 26.36], [-6.13, 1.35, 25.94], [-15.19, -1.59, 43.41], [-1.74, 5.52, 42.38], [-15.63, -3.39, 42.34], [-17.59, -4.36, 42.69], [-14.33, -4.48, 40.9], [-15.88, -0.92, 41.06], [-12.19, -3.8, 40.79], [-18.29, -1.59, 40.51], [-17.73, -4.66, 38.88], [-15.37, -3.81, 38.66], [-1.35, 5.44, 38.68], [-14.99, -1.3, 38.56], [-18.16, -1.35, 36.82], [-12.13, -3.84, 36.61], [-16.02, -0.73, 36.63], [-14.5, -4.67, 36.45], [-15.18, -1.59, 34.74], [-1.33, 5.4, 34.57], [-15.34, -3.81, 34.55], [-17.48, -4.43, 34.36], [-14.27, -4.43, 32.67], [-16.01, -0.76, 32.47], [-12.13, -3.81, 32.49], [-18.39, -1.59, 32.3], [-17.59, -4.63, 30.65], [-15.21, -3.75, 30.31], [-1.32, 5.48, 30.42], [-14.98, -1.22, 30.17], [-18.09, -1.4, 28.64], [-0.63, 2.21, 28.43], [-16.06, -0.5, 28.29], [-14.45, -4.43, 27.95], [-15.39, -1.36, 26.34], [-1.78, 5.52, 26.88], [-15.81, -3.58, 26.29], [-17.77, -4.51, 26.16]], "relaxed_positions_A": [[-10.23, -2.38, 6.99], [-12.47, -3.79, 6.99], [-9.62, -0.0, 8.34], [-11.35, -3.08, 8.18], [-11.88, 1.45, 8.2], [-12.17, -1.46, 8.21], [-12.46, -3.7, 9.49], [-10.24, -2.46, 9.48], [-10.88, 0.59, 10.69], [-13.18, -0.59, 10.69], [-10.31, 3.08, 11.88], [-12.03, -0.0, 11.95], [-11.3, -1.64, 11.94], [-12.76, 1.64, 11.94], [-13.19, -0.59, 13.19], [-10.87, 0.59, 13.19], [-10.19, -2.49, 14.32], [-12.51, -3.67, 14.32], [-9.62, 0.0, 15.57], [-11.35, -3.08, 15.57], [-11.98, 1.43, 15.57], [-12.09, -1.43, 15.57], [-12.51, -3.67, 16.83], [-10.19, -2.49, 16.83], [-10.87, 0.59, 17.96], [-13.19, -0.59, 17.96], [-8.97, -3.09, 19.24], [-12.02, -0.02, 19.2], [-11.31, -1.67, 19.12], [-12.74, 1.63, 19.21], [-13.17, -0.6, 20.45], [-10.82, 0.53, 20.43], [-10.33, -2.33, 21.45], [-12.55, -3.58, 21.39], [-14.41, 0.12, 22.9], [-11.45, -3.01, 22.7], [-12.06, 1.51, 22.56], [-12.18, -1.34, 22.83], [-12.66, -3.59, 23.87], [-10.26, -2.49, 23.89], [-6.78, 3.78, 6.99], [-9.02, 2.37, 6.99], [-4.81, -0.0, 8.34], [-7.9, 3.07, 8.18], [-7.07, 1.45, 8.2], [-7.36, -1.46, 8.21], [-9.01, 2.46, 9.49], [-6.79, 3.69, 9.48], [-6.07, 0.59, 10.69], [-8.37, -0.59, 10.69], [-5.49, 3.08, 11.88], [-7.22, -0.0, 11.95], [-6.49, -1.64, 11.94], [-7.95, 1.64, 11.94], [-8.38, -0.59, 13.19], [-6.06, 0.59, 13.19], [-6.74, 3.67, 14.32], [-9.06, 2.49, 14.32], [-4.81, 0.0, 15.57], [-7.9, 3.08, 15.57], [-7.16, 1.43, 15.57], [-7.27, -1.43, 15.57], [-9.06, 2.49, 16.83], [-6.74, 3.67, 16.83], [-6.06, 0.59, 17.96], [-8.38, -0.59, 17.96], [-5.51, 3.06, 19.26], [-7.21, -0.02, 19.22], [-6.46, -1.66, 19.18], [-7.95, 1.63, 19.28], [-8.32, -0.62, 20.49], [-6.04, 0.56, 20.48], [-7.02, 3.69, 21.72], [-9.33, 2.5, 21.97], [-9.81, -0.02, 22.98], [-8.05, 3.08, 23.07], [-7.36, 1.44, 22.96], [-7.51, -1.48, 23.17], [-9.13, 2.34, 24.57], [-6.89, 3.73, 24.22], [-1.97, 3.78, 6.99], [-4.21, 2.37, 6.99], [-19.25, -0.0, 8.34], [-3.09, 3.07, 8.18], [-2.26, 1.45, 8.2], [-3.91, 4.7, 8.21], [-4.19, 2.46, 9.49], [-1.97, 3.69, 9.48], [-1.26, 0.59, 10.69], [-3.56, -0.59, 10.69], [-0.68, 3.08, 11.88], [-2.41, -0.0, 11.95], [-3.04, 4.51, 11.94], [-3.13, 1.64, 11.94], [-3.57, -0.59, 13.19], [-1.25, 0.59, 13.19], [-1.93, 3.67, 14.32], [-4.25, 2.49, 14.32], [0.0, 0.0, 15.57], [-3.09, 3.08, 15.57], [-2.35, 1.43, 15.57], [-3.82, 4.73, 15.57], [-4.25, 2.49, 16.83], [-1.93, 3.67, 16.83], [-1.25, 0.59, 17.96], [-3.57, -0.59, 17.96], [-18.56, -3.09, 19.15], [-2.4, -0.02, 19.22], [-3.03, 4.49, 19.18], [-3.15, 1.61, 19.28], [-3.52, -0.64, 20.49], [-1.21, 0.55, 20.45], [-2.01, 3.51, 21.54], [-4.32, 2.33, 21.98], [-4.89, -0.09, 23.05], [-2.94, 2.95, 22.96], [-2.27, 1.29, 22.86], [-3.84, 4.52, 23.01], [-3.74, 2.25, 24.51], [-1.77, 3.67, 24.06], [-15.04, -2.38, 6.99], [-17.28, -3.79, 6.99], [-14.43, -0.0, 8.34], [-16.16, -3.08, 8.18], [-15.33, -4.71, 8.2], [-16.99, -1.46, 8.21], [-17.27, -3.7, 9.49], [-15.05, -2.46, 9.48], [-15.69, 0.59, 10.69], [-17.99, -0.59, 10.69], [-13.76, -3.08, 11.88], [-16.84, -0.0, 11.95], [-16.11, -1.64, 11.94], [-16.21, -4.52, 11.94], [-18.0, -0.59, 13.19], [-15.68, 0.59, 13.19], [-15.0, -2.49, 14.32], [-17.32, -3.67, 14.32], [-14.44, 0.0, 15.57], [-16.16, -3.08, 15.57], [-15.43, -4.73, 15.57], [-16.9, -1.43, 15.57], [-17.32, -3.67, 16.83], [-15.0, -2.49, 16.83], [-15.68, 0.59, 17.96], [-18.0, -0.59, 17.96], [-13.77, -3.08, 19.16], [-16.82, -0.03, 19.2], [-16.07, -1.65, 19.1], [-16.21, -4.56, 19.2], [-17.96, -0.62, 20.46], [-15.62, 0.52, 20.42], [-14.65, -2.44, 22.16], [-16.83, -3.03, 21.11], [-1.32, 5.96, 22.85], [-16.15, -3.17, 22.74], [-15.58, -4.87, 22.45], [-16.68, -1.52, 23.25], [-17.7, -3.83, 23.23], [-15.32, -3.53, 24.42], [-8.77, -1.63, 43.28], [-13.21, -0.67, 42.26], [-10.57, 2.73, 42.21], [-12.53, 1.77, 42.57], [-9.27, 1.64, 40.77], [-9.46, -0.95, 40.94], [-7.13, 2.32, 40.66], [-11.87, -1.63, 40.38], [-12.67, 1.47, 38.75], [-10.31, 2.32, 38.54], [-12.82, -0.75, 38.55], [-8.57, -1.34, 38.44], [-11.74, -1.39, 36.69], [-7.07, 2.28, 36.49], [-9.6, -0.76, 36.51], [-9.44, 1.46, 36.32], [-8.76, -1.62, 34.61], [-12.8, -0.79, 34.45], [-10.28, 2.32, 34.42], [-12.42, 1.69, 34.24], [-9.21, 1.69, 32.55], [-9.59, -0.8, 32.34], [-7.07, 2.32, 32.36], [-11.97, -1.62, 32.18], [-12.73, 1.49, 30.39], [-10.35, 2.31, 30.35], [-12.81, -0.74, 30.29], [-8.56, -1.34, 30.06], [-11.66, -1.61, 28.55], [-11.89, -3.98, 27.45], [-9.64, -0.68, 28.19], [-9.42, 1.56, 28.03], [-8.93, -1.5, 26.22], [-13.05, -0.77, 26.69], [-10.26, 2.41, 26.1], [-11.95, 1.13, 25.54], [-3.72, 4.53, 43.28], [-6.79, -0.67, 42.26], [-4.16, 2.73, 42.21], [-6.11, 1.77, 42.57], [-2.86, 1.64, 40.77], [-3.04, -0.95, 40.94], [-0.71, 2.32, 40.66], [-5.45, -1.63, 40.38], [-6.26, 1.47, 38.75], [-3.89, 2.32, 38.54], [-6.4, -0.75, 38.55], [-3.51, 4.82, 38.44], [-5.32, -1.39, 36.69], [-0.65, 2.28, 36.49], [-3.18, -0.76, 36.51], [-3.02, 1.46, 36.32], [-3.7, 4.53, 34.61], [-6.38, -0.79, 34.45], [-3.86, 2.32, 34.42], [-6.0, 1.69, 34.24], [-2.8, 1.69, 32.55], [-3.18, -0.8, 32.34], [-0.66, 2.32, 32.36], [-5.55, -1.62, 32.18], [-6.21, 1.46, 30.47], [-3.85, 2.43, 30.36], [-6.43, -0.76, 30.33], [-3.47, 4.92, 30.04], [-5.24, -1.6, 28.63], [-6.92, 2.05, 28.04], [-3.28, -0.61, 28.2], [-3.14, 1.63, 27.98], [-4.1, 4.7, 26.19], [-6.63, -0.82, 26.81], [-4.34, 2.46, 26.27], [-6.14, 1.34, 25.77], [-15.19, -1.63, 43.28], [-1.74, 5.49, 42.26], [-15.63, -3.42, 42.21], [-17.58, -4.39, 42.57], [-14.33, -4.52, 40.77], [-15.87, -0.95, 40.94], [-12.18, -3.84, 40.66], [-18.29, -1.63, 40.38], [-17.73, -4.69, 38.75], [-15.36, -3.84, 38.54], [-1.35, 5.41, 38.55], [-14.98, -1.34, 38.44], [-18.16, -1.39, 36.69], [-12.12, -3.88, 36.49], [-16.02, -0.76, 36.51], [-14.5, -4.7, 36.32], [-15.17, -1.62, 34.61], [-1.33, 5.36, 34.45], [-15.34, -3.84, 34.42], [-17.48, -4.46, 34.24], [-14.27, -4.47, 32.55], [-16.01, -0.8, 32.34], [-12.13, -3.84, 32.36], [-18.38, -1.62, 32.18], [-17.61, -4.66, 30.49], [-15.22, -3.77, 30.24], [-1.31, 5.44, 30.3], [-14.98, -1.25, 30.02], [-18.09, -1.42, 28.49], [-0.61, 2.16, 28.23], [-16.06, -0.5, 28.18], [-14.42, -4.44, 27.82], [-15.41, -1.34, 26.2], [-1.79, 5.48, 26.76], [-15.8, -3.58, 26.21], [-17.71, -4.58, 25.94]], "largest_force_eV_per_A": 0.098}, "run_times": ["structure search with the learned potential PET-MAD and D3 (268 atoms): 1,149 s on 16 vCPUs (AMD EPYC).", "r²SCAN+rVV10 potentials and edges of a bulk crystal in our DFT code, 2 runs (8 atoms): 5 s each on 16 vCPUs (AMD EPYC).", "HSE06 band edges of a bulk crystal in our DFT code, 2 runs (8 atoms): 9 to 10 s each on 16 vCPUs (AMD EPYC, Intel Xeon).", "r²SCAN+rVV10 relaxation of a slab in our DFT code (268 atoms): 2,952 s on 60 vCPUs (Intel Xeon).", "r²SCAN+rVV10 single point of a slab in our DFT code (268 atoms): 394 s on 60 vCPUs (Intel Xeon).", "r²SCAN+rVV10 relaxation of a slab in our DFT code, 2 runs (108 to 160 atoms): 154 to 240 s each on 16 vCPUs (Intel Xeon).", "r²SCAN+rVV10 single point of a slab in our DFT code, 2 runs (108 to 160 atoms): 97 to 175 s each on 16 vCPUs (AMD EPYC, Intel Xeon)."]}